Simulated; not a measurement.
{"reaction": "SiF4 + Si2H6 → SiHF3 + SiH3SiH2F", "what": "Exchange of ligands in the gas: F on Si changes places with H on the Si of Si2H6.", "about": "One reaction of two uncharged molecules in the gas. The first is a precursor for atomic layer or chemical vapour deposition, a fragment of one or the product of its earlier exchanges, and the other a co-reactant, etchant, by-product or radical that it may meet. Such reactions run where doses overlap, and are only analogues of those on a surface. The reaction was listed by rule, so the same pair may react faster in another way, and its molecules may never have been made. Each is taken as a monomer, though some, such as BH3 and many of Al's, dimerise. Formulas show which atoms are joined, and no multiple bonds.", "method": {"program": "PySCF 2.15.1, in Gaussian basis sets with density fitting. Elements beyond Kr have scalar-relativistic core potentials, and lighter ones no relativity.", "search": "The learned potential OrbMol-v2 searched each molecule's shapes, conformers and spins. It sought the path from random guesses with the bonds half made, and by drawing the free molecules together, and followed each saddle down on both sides. Isomers of one complex are taken to interconvert freely.", "structures": "The lowest few forms of each molecule and the lowest path's saddles were relaxed in ωB97X-D3(BJ), in def2-TZVP with def2-SVP on C and H. So were that path's intermediates, and the reactants' complex and the deepest one where the potential binds them by over 34 kJ/mol, in one whole spin. That functional also gave the harmonic vibrations (by finite differences), the dipoles, the Mayer bond orders and the Hirshfeld charges, whose free atoms are spherical, spin-restricted Hartree–Fock ones.", "energies": "Single points on those structures in def2-TZVPD, with no counterpoise correction. ωB97M-V is the main method, and each molecule has the spin that is lowest in it. Open shells are unrestricted, and so is a singlet saddle, pair's complex or molecule with a partly filled d shell, where ωB97X-D3(BJ) finds that lower. Those states were tested for stability only in that functional, from which the others start. The d⁰ molecules of Cr, Ru and Os were tested too, unless a doubt says otherwise, but are taken as open shells only where all four functionals prefer that by 8 kJ/mol or more, since exact exchange favours it. Other singlet molecules are restricted and untested. r²SCAN has no exact exchange, and usually puts barriers too low. Spin–orbit coupling is left out, but for the levels of free O, OH and halogen atoms, which are from separate first-order PBE0 runs in our DFT code.", "CCSD(T)": "On restricted Hartree–Fock orbitals with a frozen core, in def2-TZVPP, plus MP2's change on going to def2-QZVPP. It isn't extrapolated to a complete basis. Transition metals' outer s and p shells, and the d shells of Ga to Br and In to I, are correlated in these valence bases with no counterpoise correction, which overbinds their saddles and complexes (by up to 26 kJ/mol, or 39%, in a few tests in MP2).", "thermal_terms": "Ideal gases at 1 bar, of rigid rotors with unscaled harmonic vibrations, each in one conformer. The entropy of modes under about 100 cm⁻¹ is damped by Grimme's formula. All the methods share these terms.", "rates": "Transition-state theory from the free reactants over each saddle, with Eckart's tunnelling. That is in series with their meeting, as hard spheres 5 Å across, and with the products' parting, by detailed balance with such a meeting (or for a single product, with its falling apart at kT/h). They're forward rates, in the limit of high pressure, with any complex in a steady state. An error of 10 kJ/mol changes one eightfold at 300 °C. The shared entropies' error can be tenfold too, and isn't in the spread."}, "known_errors": ["Against measurements on small molecules, ωB97M-V missed three of our five marks. Its reaction enthalpies are off by 7 kJ/mol on average (8%) in 27 cases with no transition metal, which passed, and by 20 (24%) in 14 with one, which missed. Its 16 rates of abstraction are off threefold on average, which passed. Its 12 other rates are off twentyfold, and their changes between like cases by 106%, which missed. The worst are its only two of transition metals: Ti(NMe2)4 with NH3 is ten million times too slow, for no known reason, and Fe(CO)4 with H2, which changes spin, 20,000 times too fast. Its 20 activation energies are off by 7 kJ/mol (42%), which missed. In that order CCSD(T), which lacks that Ti case, is off by 6%, 16%, elevenfold, eightfold and 21%. Four more cases have no calculated rate. Nearly all the rates are of silanes and germanes, and none is of Mo, W, Ru, Rh or Ir, nor of an exchange between centres, a silylation, an addition to an oxo or a transfer of O.", "In 47 random cases with a rate, most of them small, a separate search from other random starts gave one over ten times higher in 1 (2%), by 300,000 times, and over ten times lower in 2.", "DFT refines only the potential's lowest saddle for a stage, unless that fails. "], "molecules": {"SiF4": {"spin": "singlet", "reacting_bonds": ["Si–F 1.57 Å, order 1.20"], "charges_e": ["Si +0.69"], "dipole_D": 0.0, "symmetry_number": 12}, "Si2H6": {"spin": "singlet", "reacting_bonds": ["Si–H 1.49 Å, order 0.95"], "charges_e": ["Si +0.20"], "dipole_D": 0.0, "symmetry_number": 6}, "SiHF3": {"spin": "singlet", "reacting_bonds": ["Si–H 1.46 Å, order 0.97"], "charges_e": ["Si +0.61"], "dipole_D": 1.33, "symmetry_number": 3}, "SiH3SiH2F": {"spin": "singlet", "reacting_bonds": ["Si–F 1.61 Å, order 1.06"], "charges_e": ["Si +0.33"], "dipole_D": 1.31, "symmetry_number": 1}}, "reaction_enthalpy_at_298_K_kJ_mol": {"ωB97M-V": 26.0, "PW6B95-D3(BJ)": 25.8, "PBE0-D3(BJ)": 27.9, "r²SCAN-D4": 31.0, "CCSD(T)": 30.1, "range": "5.2 kJ/mol, 18% of their mean size", "signs": "agree"}, "of_which_zero_point_kJ_mol": 2.2, "reaction_entropy_at_298_K_J_mol_K": 30.9, "ωB97M-V_reaction_free_energy_at_1_bar_kJ_mol": {"100 °C": 14.6, "200 °C": 11.8, "300 °C": 9.2, "400 °C": 6.5}, "paths": [{"whole_spin": "singlet", "tries": 192, "path": "The lowest found. A lower one may exist.", "stages": [{"saddle_between": "the reactants' complex and the products' complex, by descents in DFT", "imaginary_mode_cm-1": "275i", "enthalpy_over_the_free_reactants_at_298_K_kJ_mol": {"ωB97M-V": 166.3, "PW6B95-D3(BJ)": 159.6, "PBE0-D3(BJ)": 162.7, "r²SCAN-D4": 162.4, "CCSD(T)": 185.5, "range": "25.9 kJ/mol, 15% of their mean size", "signs": "agree"}, "of_which_zero_point_kJ_mol": 6.2, "entropy_at_298_K_J_mol_K": -142.7, "parting": ["Si–F 1.78 Å, order 0.69", "Si–H 1.69 Å, order 0.44"], "forming": ["Si–H 1.60 Å, order 0.52", "Si–F 1.95 Å, order 0.45"], "other_bonds_between_the_two": ["Si–Si 2.76 Å, order 0.22"], "charge_on_the_first_reactants_atoms_e": -0.16, "structure_Å": "F 0.00 0.00 0.00; Si -1.05 -0.18 -1.43; F -0.29 0.99 -2.18; F -1.82 -0.86 -2.67; F -2.31 0.22 -0.55; Si 1.08 -1.58 -0.38; H -0.31 -1.60 -1.35; H 1.06 -3.02 -0.80; H 1.22 -1.66 1.09; Si 2.71 -0.49 -1.63; H 3.98 -1.23 -1.42; H 2.32 -0.56 -3.06; H 2.84 0.92 -1.19"}]}], "rates": {"°C": [100, 200, 300, 400], "log10_rate_constant_cm3_per_molecule_and_s": {"ωB97M-V": [-37.2, -32.2, -28.9, -26.6], "PW6B95-D3(BJ)": [-36.3, -31.5, -28.3, -26.1], "PBE0-D3(BJ)": [-36.7, -31.8, -28.6, -26.3], "r²SCAN-D4": [-36.7, -31.8, -28.6, -26.3], "CCSD(T)": [-39.9, -34.3, -30.7, -28.1], "range": [3.6, 2.8, 2.4, 2.0]}, "ωB97M-V_log10_chance_per_collision": [-27.8, -22.8, -19.6, -17.3], "ωB97M-V_limited_at_300_°C_by": "a saddle", "ωB97M-V_tunnelling_factor_at_the_highest_saddle": [1.0, 1.0, 1.0, 1.0]}, "run_times": ["search over shapes, conformers and spins, with the learned potential OrbMol-v2, 4 runs (5 to 8 atoms): 12 to 18 s each on 4 vCPUs (AMD EPYC, Intel Xeon).", "ωB97X-D3(BJ) relaxations and vibrations, and single points in four functionals, in PySCF (5 atoms): 58 s on 8 vCPUs (AMD EPYC).", "ωB97X-D3(BJ) relaxations and vibrations, and single points in four functionals, in PySCF, 3 runs (5 to 8 atoms): 60 to 95 s each on 4 vCPUs (AMD EPYC).", "search for a reaction's path, with the learned potential OrbMol-v2, 2 runs (13 atoms): 178 to 545 s each on 16 vCPUs (AMD EPYC, Intel Xeon).", "ωB97X-D3(BJ) saddle search and vibrations, and single points in four functionals, in PySCF (13 atoms): 1,893 s on 8 vCPUs (Intel Xeon).", "CCSD(T) in a triple-zeta basis, and MP2 in that and a quadruple-zeta one, in PySCF (13 atoms): 1,250 s on 16 vCPUs (AMD EPYC).", "CCSD(T) in a triple-zeta basis, and MP2 in that and a quadruple-zeta one, in PySCF (5 atoms): 86 s on 8 vCPUs (AMD EPYC).", "CCSD(T) in a triple-zeta basis, and MP2 in that and a quadruple-zeta one, in PySCF, 3 runs (5 to 8 atoms): 59 to 89 s each on 4 vCPUs (AMD EPYC)."]}